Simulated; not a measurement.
{"formula": "Zn2B2O5", "space_group": "P-1", "property": "band gap", "method": {"name": "HSE06, without phonons or spin–orbit coupling, but for the values that name the coupling", "program": "dft"}, "notes": ["HSE06's band edges were sought on its k-mesh, at points where the ground state's bands lie at or near their edges, and where its own levels pointed to a narrower gap. So a place that symmetry doesn't fix is usually taken from those bands, and is only rough.", "Coordinates of k are in the reciprocal axes of the conventional cell."], "values": {"band_gap_eV": 5.76, "gap_type": "indirect, but nearly direct", "valence_top_at": "near k = (0.12, 0.14, −0.26)", "conduction_bottom_at": "Γ", "least_direct_gap_eV": 5.78, "least_direct_gap_at": "Γ", "band_gap_with_spin_orbit_eV": 5.76}, "structure": {"cell": {"a": 3.157, "b": 6.106, "c": 9.281, "alpha": 103.92, "beta": 90.57, "gamma": 92.78}, "sites": [["Zn", "2i", 0.2348, 0.3642, 0.0989], ["Zn", "2i", 0.2522, 0.7832, 0.6375], ["B", "2i", 0.3218, 0.3181, 0.6441], ["B", "2i", 0.3172, 0.8797, 0.1695], ["O", "2i", 0.1805, 0.0886, 0.1791], ["O", "2i", 0.2483, 0.275, 0.4961], ["O", "2i", 0.2621, 0.6946, 0.0534], ["O", "2i", 0.2757, 0.5235, 0.7395], ["O", "2i", 0.4657, 0.1392, 0.6996]], "relaxed_in": "r²SCAN", "starting_structure": "a guess, made by putting other elements into another crystal's structure, and relaxing or resizing it with learned potentials"}, "ground_state": {"method": "r²SCAN", "program": "dft", "energy_above_hull_meV_per_atom": 53, "band_gap_eV": 4.4, "magnetic_order": "none"}, "notes_on_the_results": {"notes": ["Spin–orbit coupling doesn't change the gap in r²SCAN on this structure, and so is taken not to change HSE06's."], "on_the_method": {"known_error": "In our tests on crystals other than halides to which it gave 4 to 6 eV, HSE06 missed 14 measured band gaps by 0.4 eV on average, nearly always too narrow, and 28 edges of absorption by as much, either way."}}, "run_times": {"this_property": ["HSE06 single point with band energies (18 atoms, 30 k-points, bands at 10 k-points): 17 s on 16 vCPUs (AMD EPYC).", "r²SCAN+SOC single point with band energies (18 atoms, 60 k-points, with a search for the band edges over many further k-points): 20 s on 16 vCPUs (AMD EPYC).", "Together these used 9.9 vCPU-minutes.", "Of these, the runs added for a study of the band edges with spin–orbit coupling (methods run: r²SCAN+SOC) used 5.3 vCPU-minutes.", "A calculation may also rest on runs that weren't added for it."]}}